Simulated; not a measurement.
{"material": "Pmmn RuB₂(001) on C2/m In₂Si₂O₇(110)", "family": "metals on semiconductors and insulators", "design": {"substrate": "In2Si2O7", "film": "RuB2", "fit": 1}, "method": "One abrupt interface between two stoichiometric slabs in vacuum, at 0 K, with the film strained to the substrate. Indices are on the axes of each space group's standard setting. Each crystal was relaxed beforehand in r²SCAN+rVV10 in VASP. The learned potential PET-MAD ranked its faces and endings, and with D3 chose the arrangement, and but for magnetic metals and some other magnets set the film's thinning and inner displacements and each slab's far face, which DFT holds as they are. r²SCAN+rVV10 in our DFT code (PAW, 480 eV, dipole correction) relaxed up to 6 Å on each side of the interface, and the same atoms of each slab alone, for up to three pairs of endings. The values are those of the pair with the highest work of separation less the cost of its two cuts, which is the potential's less what the bare slabs gain in DFT. Band edges are those of the unstrained bulk crystals in HSE06, plus any spin–orbit shift from r²SCAN in VASP, lined up by the atoms' potentials in each slab's middle, and followed to the interface along any field there.", "check_against_measurements": {"summary": "The barriers were compared with published measurements on 249 pairs, whatever face was measured and with a pair's two barriers related by its measured gap, and were 0.45 eV off for electrons and 0.53 for holes (root mean square), with the largest misses on wide gaps. Their differences between two substrates under one metal beat predicting none, though for electrons only narrowly without the gaps of over 5 eV, but those between two metals on one substrate didn't: they were 0.44 eV off against 0.38, though 70% of those measured at 0.2 eV or more had the right sign. The works were compared with those of 62 pairs, mostly from liquid drops on ceramics or glass and then raised by 28% (the median by which the solid metals' calculated surface energies exceed their liquids' measured surface tensions), and were 0.76 J/m² too high on average, most of all on nitrides, SiC and diamond, and their differences were worse than predicting none (1.04 against 0.54 J/m²). The dipole is unchecked. Where two metals' barriers were calculated to differ by 0.65 eV or more, the measured difference was typically a third of that, so a ranking of metals is the calculation's, and may not hold in real contacts. The 25 electron barriers that were calculated at 0.6 eV or less, with 1.5 eV or more for holes, were 0.5 eV too low on average. About a fifth of the library was added after this comparison: most of its magnets, ordered alloys and semimetals, every crystal of over 24 atoms, and those with Pr, Nd or a noble gas. Eleven electron barriers with those metals, seven of them Cr's, were then 0.77 eV off, or 0.43 without Cr on BN, which was 2.2 eV too low. Three more were stopped unfinished.", "properties": {"electron barrier": {"bar": "missed, with an error in a change of substrate of 0.63 eV, against a bar of 0.40 and 1.31 for predicting no change", "least_change_taken_as_resolved": "0.65 eV"}, "hole barrier": {"bar": "missed, with an error in a change of substrate of 0.80 eV, against a bar of 0.40 and 1.71 for predicting no change", "least_change_taken_as_resolved": "0.8 eV"}}, "failed": {"a barrier's change between two metals on one substrate": "an error of 0.44 eV, against a bar of 0.40 and 0.38 for predicting no change", "work of separation": "an error in a change of 1.04 J/m², against a bar of 0.45 and 0.54 for predicting no change"}}, "known_limit": "Against measurements of liquid metals on crystals with a gap, this method's works of separation did worse than predicting no change. They are those of ideal, clean faces, and can be many times the measured ones, above all on diamond, SiC and nitrides.", "warnings": ["Nothing tests how far the two crystals would react in time, or whether this interface could be grown. Other faces, endings or oxygen contents can give very different values."], "substrate": {"formula": "In2Si2O7", "space_group": "C2/m", "lattice_lengths_A": [6.643, 8.621, 4.704], "face": "(110)", "cells_in_the_ending": 1, "outer_planes_before_relaxing": "O₂, In at 0.4 Å, Si at 0.9 Å, O at 1.6 Å", "on_the_relaxed_bare_face": "each element's outermost atom lies at a depth of 0.0 Å for O, 0.7 Å for In and 0.9 Å for Si", "hse06_gap_eV": 4.78, "r2scan_rvv10_gap_without_spin_orbit_coupling_eV": 3.6, "spin_orbit_coupling_included": true, "bare_ionisation_energy_eV": 8.74, "bare_electron_affinity_eV": 3.97}, "film": {"formula": "RuB2", "space_group": "Pmmn", "lattice_lengths_A": [2.861, 4.645, 4.038], "face": "(001)", "cells_in_the_ending": 1, "outer_planes_before_relaxing": "Ru, B₂ at 0.8 Å, B₂ at 2.0 Å, Ru at 2.8 Å", "on_the_relaxed_bare_face": "each element's outermost atom lies at a depth of 0.0 Å for Ru and 0.7 Å for B", "note": "The lattice lengths are the unstrained crystal's, and the bare levels the strained film's.", "bare_work_function_eV": 3.5}, "fit": "6 cells of RuB₂(001) on 3 of In₂Si₂O₇(110), with [1-10] along [1-10], in 76.1 Å² and 240 atoms; the film is strained by −0.2% and −4.3% in the plane and +1.1% along its normal", "values": {"electron_barrier_eV": 1.18, "hole_barrier_eV": 3.6, "work_of_separation_J_per_m2": 1.83, "shortest_distance_across_A": 2.01, "interface_dipole_eV": -1.65}, "standard_errors": {}, "definitions": {"electron_barrier_eV": "The substrate's conduction edge less the Fermi level.", "hole_barrier_eV": "The Fermi level less the substrate's valence edge.", "work_of_separation_J_per_m2": "The energy to part the interface into two relaxed slabs, with the film still strained.", "shortest_distance_across_A": "The shortest distance between an atom of the substrate and one of the film.", "interface_dipole_eV": "How far joining raises the film's levels against the substrate's, from where a common vacuum level puts them."}, "search": ["the learned potential PET-MAD, with D3's dispersion, relaxed 32 placings, and has a work of separation of 2.06 J/m² for this one", "In₂Si₂O₇ ends, before relaxing and in one cell of its face, in O₂, In at 0.4 Å, Si at 0.9 Å, O at 1.6 Å", "RuB₂ ends, before relaxing and in one cell of its face, in Ru, B₂ at 0.8 Å, B₂ at 2.0 Å, Ru at 2.8 Å"], "other_endings": [], "bonding": "shortest distance across 2.01 Å (Ru–O, the film's atom first); contacts within 1.17 times their covalent radii and 0.7 Å of both atoms' shortest: Ru–O 7.9 per nm² at 2.01–2.34 Å, Ru–In 3.9 per nm² at 2.66–2.91 Å", "structure": {"cell_A": [[-0.734, 5.392, 0.0], [-14.112, 0.0, 0.0], [0.0, 0.0, 46.08]], "symbols": "O O In Si O O O Si In O O O O In Si O O O Si In O O O O In Si O O O Si In O O O O In Si O O O Si In O O O O In Si O O O Si In O O O O In Si O O O Si In O O O O In Si O O O Si In O O O O In Si O O O Si In O O O O In Si O O O Si In O O O O In Si O O O Si In O O O O In Si O O O Si In O O O O In Si O O O Si In O O Ru B B B B Ru Ru B B B B Ru Ru B B B B Ru Ru B B B B Ru Ru B B B B Ru Ru B B B B Ru Ru B B B B Ru Ru B B B B Ru Ru B B B B Ru Ru B B B B Ru Ru B B B B Ru Ru B B B B Ru Ru B B B B Ru Ru B B B B Ru Ru B B B B Ru Ru B B B B Ru Ru B B B B Ru Ru B B B B Ru", "substrate_atoms": 132, "positions_from_the_learned_potential_A": [[-6.76, 0.38, 7.08], [-9.83, 2.64, 6.86], [-8.44, 4.0, 7.54], [-6.02, 1.64, 7.8], [-7.12, 2.64, 8.55], [-5.06, 1.06, 8.98], [-9.1, 4.26, 9.5], [-9.24, 0.08, 10.16], [-7.64, 2.99, 10.61], [-6.54, 4.82, 10.94], [-8.34, 1.05, 11.12], [-6.22, 2.23, 12.17], [-8.81, 3.91, 12.17], [-6.91, 0.28, 12.6], [-5.3, 3.25, 13.05], [-6.22, 4.39, 13.79], [-9.26, 2.39, 14.2], [-7.59, 0.4, 14.6], [-8.51, 1.54, 15.34], [-6.91, 4.51, 15.79], [-5.0, 0.87, 16.22], [-7.59, 2.55, 16.22], [-5.49, 3.73, 17.35], [-7.34, 0.02, 17.35], [-6.17, 1.77, 17.78], [-9.27, 4.75, 18.23], [-9.46, 0.49, 18.96], [-8.52, 3.89, 19.37], [-6.86, 1.9, 19.78], [-7.78, 3.03, 20.52], [-5.44, 0.62, 20.97], [-8.97, 2.37, 21.4], [-6.86, 4.05, 21.4], [-9.42, 5.26, 22.67], [-6.58, 1.51, 22.57], [-5.41, 3.3, 22.91], [-7.76, 0.92, 23.51], [-8.68, 2.11, 24.16], [-6.98, 0.27, 24.8], [-6.03, 3.61, 24.87], [-6.76, 4.77, 25.75], [-9.24, 2.46, 26.2], [-7.71, 4.04, 26.82], [-4.85, 0.24, 26.51], [-2.06, 0.38, 7.08], [-5.12, 2.64, 6.86], [-3.73, 4.0, 7.54], [-1.32, 1.64, 7.8], [-2.42, 2.64, 8.55], [-0.35, 1.06, 8.98], [-4.39, 4.26, 9.5], [-4.53, 0.08, 10.16], [-2.94, 2.99, 10.61], [-1.83, 4.82, 10.94], [-3.64, 1.05, 11.12], [-1.52, 2.23, 12.17], [-4.11, 3.91, 12.17], [-2.2, 0.28, 12.6], [-0.6, 3.25, 13.05], [-1.52, 4.39, 13.79], [-4.55, 2.39, 14.2], [-2.89, 0.4, 14.6], [-3.81, 1.54, 15.34], [-2.2, 4.51, 15.79], [-0.3, 0.87, 16.22], [-2.89, 2.55, 16.22], [-0.78, 3.73, 17.35], [-2.64, 0.02, 17.35], [-1.47, 1.77, 17.78], [-4.57, 4.75, 18.23], [-4.75, 0.49, 18.96], [-3.82, 3.89, 19.37], [-2.15, 1.9, 19.78], [-3.08, 3.03, 20.52], [-0.73, 0.62, 20.97], [-4.27, 2.37, 21.4], [-2.15, 4.05, 21.4], [-4.77, 5.28, 22.51], [-1.89, 1.5, 22.61], [-0.74, 3.28, 22.9], [-3.16, 0.9, 23.44], [-4.04, 2.04, 24.19], [-3.23, 5.35, 24.59], [-1.44, 3.47, 24.92], [-2.43, 4.52, 25.7], [-4.9, 2.31, 26.21], [-3.4, 3.72, 26.71], [-0.8, 0.16, 26.58], [-11.47, 0.38, 7.08], [-0.42, 2.64, 6.86], [-13.14, 4.0, 7.54], [-10.72, 1.64, 7.8], [-11.82, 2.64, 8.55], [-9.76, 1.06, 8.98], [-13.8, 4.26, 9.5], [-13.94, 0.08, 10.16], [-12.35, 2.99, 10.61], [-11.24, 4.82, 10.94], [-13.05, 1.05, 11.12], [-10.93, 2.23, 12.17], [-13.51, 3.91, 12.17], [-11.61, 0.28, 12.6], [-10.0, 3.25, 13.05], [-10.93, 4.39, 13.79], [-13.96, 2.39, 14.2], [-12.3, 0.4, 14.6], [-13.22, 1.54, 15.34], [-11.61, 4.51, 15.79], [-9.71, 0.87, 16.22], [-12.3, 2.55, 16.22], [-10.19, 3.73, 17.35], [-12.05, 0.02, 17.35], [-10.88, 1.77, 17.78], [-13.97, 4.75, 18.23], [-14.16, 0.49, 18.96], [-13.23, 3.89, 19.37], [-11.56, 1.9, 19.78], [-12.48, 3.03, 20.52], [-10.14, 0.62, 20.97], [-13.68, 2.37, 21.4], [-11.56, 4.05, 21.4], [-14.16, 5.21, 22.35], [-11.26, 1.44, 22.66], [-10.11, 3.28, 22.96], [-12.55, 0.75, 23.36], [-13.49, 1.87, 24.1], [-12.82, 4.99, 24.41], [-10.63, 3.63, 25.01], [-11.93, 4.41, 25.62], [-14.36, 2.07, 25.97], [-12.77, 3.31, 26.48], [-10.81, 0.24, 26.58], [-6.14, 0.36, 39.22], [-4.16, 0.13, 38.53], [-6.0, 2.4, 38.53], [-6.32, 5.03, 37.36], [-6.69, 1.09, 37.36], [-4.4, 4.86, 36.48], [-6.14, 0.37, 35.29], [-4.2, 0.17, 34.43], [-5.96, 2.36, 34.43], [-6.33, 5.06, 33.3], [-6.68, 1.07, 33.3], [-4.4, 4.85, 32.43], [-6.12, 0.37, 31.26], [-4.21, 0.17, 30.3], [-5.96, 2.37, 30.32], [-6.36, 5.09, 29.21], [-6.64, 1.06, 29.22], [-4.41, 4.84, 28.35], [-8.98, 3.96, 39.22], [-7.01, 3.72, 38.53], [-8.11, 0.6, 38.53], [-8.43, 3.24, 37.36], [-9.53, 4.68, 37.36], [-6.5, 3.06, 36.48], [-8.98, 3.96, 35.29], [-7.05, 3.76, 34.43], [-8.07, 0.56, 34.43], [-8.44, 3.26, 33.3], [-9.52, 4.66, 33.3], [-6.51, 3.06, 32.44], [-8.97, 3.95, 31.29], [-7.05, 3.78, 30.34], [-8.04, 0.53, 30.39], [-8.51, 3.29, 29.24], [-9.51, 4.65, 29.28], [-6.57, 3.1, 28.4], [-11.08, 2.16, 39.22], [-9.11, 1.93, 38.53], [-10.95, 4.19, 38.53], [-10.54, 1.44, 37.36], [-11.63, 2.89, 37.36], [-8.61, 1.26, 36.48], [-11.09, 2.16, 35.29], [-9.15, 1.97, 34.43], [-10.91, 4.16, 34.43], [-10.55, 1.46, 33.3], [-11.63, 2.87, 33.3], [-8.61, 1.26, 32.45], [-11.08, 2.17, 31.26], [-9.13, 1.96, 30.37], [-10.91, 4.18, 30.39], [-10.56, 1.55, 29.22], [-11.57, 2.91, 29.27], [-8.61, 1.26, 28.47], [-13.19, 0.36, 39.22], [-11.22, 0.13, 38.53], [-13.06, 2.4, 38.53], [-13.38, 5.03, 37.36], [-13.74, 1.09, 37.36], [-11.45, 4.86, 36.48], [-13.2, 0.37, 35.29], [-11.26, 0.17, 34.43], [-13.02, 2.36, 34.43], [-13.39, 5.06, 33.3], [-13.74, 1.07, 33.3], [-11.46, 4.87, 32.46], [-13.2, 0.38, 31.24], [-11.25, 0.2, 30.38], [-13.02, 2.38, 30.36], [-13.4, 5.13, 29.23], [-13.69, 1.07, 29.21], [-11.44, 4.94, 28.47], [-1.92, 3.96, 39.22], [-14.06, 3.72, 38.53], [-1.05, 0.6, 38.53], [-1.37, 3.24, 37.36], [-2.47, 4.68, 37.36], [-13.56, 3.06, 36.48], [-1.92, 3.96, 35.29], [-14.1, 3.76, 34.43], [-1.01, 0.56, 34.43], [-1.38, 3.26, 33.3], [-2.46, 4.66, 33.3], [-13.57, 3.07, 32.44], [-1.93, 3.96, 31.24], [-14.12, 3.79, 30.35], [-1.02, 0.54, 30.32], [-1.39, 3.27, 29.2], [-2.45, 4.59, 29.19], [-13.51, 3.12, 28.45], [-4.03, 2.16, 39.22], [-2.06, 1.93, 38.53], [-3.89, 4.19, 38.53], [-3.48, 1.44, 37.36], [-4.58, 2.89, 37.36], [-1.55, 1.26, 36.48], [-4.03, 2.16, 35.29], [-2.1, 1.97, 34.43], [-3.86, 4.16, 34.43], [-3.49, 1.46, 33.3], [-4.57, 2.87, 33.3], [-1.56, 1.26, 32.43], [-4.03, 2.16, 31.23], [-2.11, 1.98, 30.31], [-3.86, 4.13, 30.29], [-3.51, 1.48, 29.18], [-4.59, 2.78, 29.15], [-1.53, 1.22, 28.4]], "relaxed_positions_A": [[-6.76, 0.38, 7.08], [-9.83, 2.64, 6.86], [-8.44, 4.0, 7.54], [-6.02, 1.64, 7.8], [-7.12, 2.64, 8.55], [-5.06, 1.06, 8.98], [-9.1, 4.26, 9.5], [-9.24, 0.08, 10.16], [-7.64, 2.99, 10.61], [-6.54, 4.82, 10.94], [-8.34, 1.05, 11.12], [-6.22, 2.23, 12.17], [-8.81, 3.91, 12.17], [-6.91, 0.28, 12.6], [-5.3, 3.25, 13.05], [-6.22, 4.39, 13.79], [-9.26, 2.39, 14.2], [-7.59, 0.4, 14.6], [-8.51, 1.54, 15.34], [-6.91, 4.51, 15.79], [-5.0, 0.87, 16.22], [-7.59, 2.55, 16.22], [-5.49, 3.73, 17.35], [-7.34, 0.02, 17.35], [-6.17, 1.77, 17.78], [-9.27, 4.75, 18.23], [-9.46, 0.49, 18.96], [-8.52, 3.89, 19.37], [-6.86, 1.9, 19.78], [-7.78, 3.03, 20.52], [-5.44, 0.62, 20.97], [-8.97, 2.37, 21.4], [-6.86, 4.05, 21.4], [-9.4, 5.26, 22.66], [-6.57, 1.52, 22.55], [-5.39, 3.29, 22.93], [-7.75, 0.93, 23.51], [-8.66, 2.12, 24.14], [-6.96, 0.29, 24.8], [-6.04, 3.61, 24.85], [-6.73, 4.78, 25.75], [-9.18, 2.45, 26.22], [-7.68, 4.05, 26.82], [-4.8, 0.23, 26.49], [-2.06, 0.38, 7.08], [-5.12, 2.64, 6.86], [-3.73, 4.0, 7.54], [-1.32, 1.64, 7.8], [-2.42, 2.64, 8.55], [-0.35, 1.06, 8.98], [-4.39, 4.26, 9.5], [-4.53, 0.08, 10.16], [-2.94, 2.99, 10.61], [-1.83, 4.82, 10.94], [-3.64, 1.05, 11.12], [-1.52, 2.23, 12.17], [-4.11, 3.91, 12.17], [-2.2, 0.28, 12.6], [-0.6, 3.25, 13.05], [-1.52, 4.39, 13.79], [-4.55, 2.39, 14.2], [-2.89, 0.4, 14.6], [-3.81, 1.54, 15.34], [-2.2, 4.51, 15.79], [-0.3, 0.87, 16.22], [-2.89, 2.55, 16.22], [-0.78, 3.73, 17.35], [-2.64, 0.02, 17.35], [-1.47, 1.77, 17.78], [-4.57, 4.75, 18.23], [-4.75, 0.49, 18.96], [-3.82, 3.89, 19.37], [-2.15, 1.9, 19.78], [-3.08, 3.03, 20.52], [-0.73, 0.62, 20.97], [-4.27, 2.37, 21.4], [-2.15, 4.05, 21.4], [-4.76, 5.28, 22.46], [-1.89, 1.51, 22.59], [-0.73, 3.29, 22.91], [-3.16, 0.88, 23.42], [-4.03, 2.02, 24.18], [-3.23, 5.27, 24.51], [-1.42, 3.48, 24.93], [-2.47, 4.5, 25.68], [-4.96, 2.31, 26.26], [-3.42, 3.71, 26.7], [-0.91, 0.2, 26.57], [-11.47, 0.38, 7.08], [-0.42, 2.64, 6.86], [-13.14, 4.0, 7.54], [-10.72, 1.64, 7.8], [-11.82, 2.64, 8.55], [-9.76, 1.06, 8.98], [-13.8, 4.26, 9.5], [-13.94, 0.08, 10.16], [-12.35, 2.99, 10.61], [-11.24, 4.82, 10.94], [-13.05, 1.05, 11.12], [-10.93, 2.23, 12.17], [-13.51, 3.91, 12.17], [-11.61, 0.28, 12.6], [-10.0, 3.25, 13.05], [-10.93, 4.39, 13.79], [-13.96, 2.39, 14.2], [-12.3, 0.4, 14.6], [-13.22, 1.54, 15.34], [-11.61, 4.51, 15.79], [-9.71, 0.87, 16.22], [-12.3, 2.55, 16.22], [-10.19, 3.73, 17.35], [-12.05, 0.02, 17.35], [-10.88, 1.77, 17.78], [-13.97, 4.75, 18.23], [-14.16, 0.49, 18.96], [-13.23, 3.89, 19.37], [-11.56, 1.9, 19.78], [-12.48, 3.03, 20.52], [-10.14, 0.62, 20.97], [-13.68, 2.37, 21.4], [-11.56, 4.05, 21.4], [-14.14, 5.2, 22.33], [-11.26, 1.44, 22.65], [-10.1, 3.28, 22.98], [-12.54, 0.73, 23.36], [-13.48, 1.85, 24.08], [-12.83, 4.95, 24.4], [-10.64, 3.59, 25.02], [-11.94, 4.36, 25.62], [-14.37, 2.04, 25.95], [-12.82, 3.28, 26.47], [-10.82, 0.16, 26.61], [-6.14, 0.39, 39.27], [-4.17, 0.15, 38.58], [-6.01, 2.42, 38.58], [-6.33, 5.05, 37.41], [-6.69, 1.11, 37.41], [-4.4, 4.88, 36.52], [-6.15, 0.39, 35.34], [-4.21, 0.19, 34.48], [-5.97, 2.38, 34.47], [-6.34, 5.08, 33.35], [-6.69, 1.09, 33.35], [-4.4, 4.87, 32.47], [-6.12, 0.38, 31.31], [-4.22, 0.17, 30.35], [-5.97, 2.37, 30.36], [-6.37, 5.08, 29.25], [-6.64, 1.05, 29.25], [-4.42, 4.83, 28.38], [-8.98, 3.98, 39.27], [-7.01, 3.74, 38.58], [-8.12, 0.62, 38.58], [-8.44, 3.26, 37.41], [-9.54, 4.71, 37.41], [-6.51, 3.08, 36.52], [-8.99, 3.98, 35.34], [-7.05, 3.78, 34.48], [-8.08, 0.58, 34.47], [-8.45, 3.28, 33.35], [-9.53, 4.68, 33.35], [-6.51, 3.09, 32.48], [-8.98, 3.98, 31.34], [-7.07, 3.79, 30.39], [-8.06, 0.56, 30.46], [-8.51, 3.32, 29.27], [-9.52, 4.67, 29.33], [-6.57, 3.09, 28.44], [-11.09, 2.18, 39.27], [-9.12, 1.95, 38.58], [-10.96, 4.21, 38.58], [-10.54, 1.46, 37.41], [-11.64, 2.91, 37.41], [-8.62, 1.29, 36.52], [-11.1, 2.18, 35.34], [-9.16, 1.99, 34.48], [-10.92, 4.18, 34.47], [-10.55, 1.48, 33.35], [-11.64, 2.89, 33.35], [-8.62, 1.28, 32.5], [-11.09, 2.2, 31.3], [-9.15, 1.99, 30.4], [-10.92, 4.21, 30.46], [-10.57, 1.6, 29.23], [-11.6, 2.93, 29.31], [-8.6, 1.26, 28.53], [-13.2, 0.39, 39.27], [-11.23, 0.15, 38.58], [-13.06, 2.42, 38.58], [-13.39, 5.05, 37.41], [-13.75, 1.11, 37.41], [-11.46, 4.88, 36.52], [-13.2, 0.39, 35.34], [-11.27, 0.19, 34.48], [-13.03, 2.38, 34.47], [-13.4, 5.08, 33.35], [-13.74, 1.09, 33.35], [-11.46, 4.88, 32.5], [-13.22, 0.41, 31.29], [-11.26, 0.23, 30.43], [-13.04, 2.4, 30.39], [-13.41, 5.15, 29.27], [-13.7, 1.08, 29.22], [-11.44, 4.97, 28.54], [-1.93, 3.98, 39.27], [-14.07, 3.74, 38.58], [-1.06, 0.62, 38.58], [-1.38, 3.26, 37.41], [-2.48, 4.71, 37.41], [-13.57, 3.08, 36.52], [-1.93, 3.98, 35.34], [-14.11, 3.78, 34.48], [-1.02, 0.58, 34.47], [-1.39, 3.28, 33.35], [-2.47, 4.68, 33.35], [-13.58, 3.09, 32.49], [-1.94, 3.97, 31.29], [-14.13, 3.8, 30.39], [-1.03, 0.57, 30.36], [-1.41, 3.3, 29.23], [-2.46, 4.62, 29.24], [-13.52, 3.15, 28.48], [-4.04, 2.18, 39.27], [-2.07, 1.95, 38.58], [-3.9, 4.21, 38.58], [-3.49, 1.46, 37.41], [-4.59, 2.91, 37.41], [-1.56, 1.29, 36.52], [-4.04, 2.18, 35.34], [-2.1, 1.99, 34.48], [-3.86, 4.18, 34.47], [-3.5, 1.48, 33.35], [-4.58, 2.89, 33.35], [-1.57, 1.29, 32.48], [-4.04, 2.16, 31.26], [-2.1, 2.0, 30.37], [-3.87, 4.13, 30.34], [-3.5, 1.46, 29.22], [-4.58, 2.78, 29.16], [-1.56, 1.25, 28.43]], "largest_force_eV_per_A": 0.054}, "run_times": ["structure search with the learned potential PET-MAD and D3 (240 atoms): 809 s on 16 vCPUs (AMD EPYC).", "r²SCAN+rVV10 potentials and edges of a bulk crystal in our DFT code (11 atoms): 7 s on 16 vCPUs (AMD EPYC).", "HSE06 band edges of a bulk crystal in our DFT code (11 atoms): 8 s on 16 vCPUs (AMD EPYC).", "r²SCAN+rVV10 relaxation of a slab in our DFT code, 3 runs (108 to 240 atoms): 138 to 1,076 s each on 16 vCPUs (AMD EPYC).", "r²SCAN+rVV10 single point of a slab in our DFT code, 3 runs (108 to 240 atoms): 47 to 292 s each on 16 vCPUs (AMD EPYC)."]}